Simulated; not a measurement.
{"formula": "Cs2Li3AlO4", "space_group": "Ibam", "property": "orbital make-up of the electronic states", "method": {"name": "r²SCAN, with Löwdin's projections of the states", "program": "our DFT code", "known_error": "In our tests on 61 crystals, our DFT code and VASP agreed within 0.05 eV on a centre and 1 point on a share nine times in ten, but another choice of orbitals often changes a share by 10 to 60% of itself, and typically moves a centre by 0.1 eV, or by 0.3 for an early metal's d and 0.7 for a metal's p."}, "notes": ["Our DFT code projects the states on free atoms' orbitals, made orthogonal by Löwdin's method, and our own script averages over energy, so counts and shares are approximate.", "A shell's centre is the mean energy of the middle 80% of its filled states, over all its element's atoms, and its marks are the means around their 10% and 90% points. Its count includes its share of the bonds, so a formally empty shell has one too.", "What a shell has below the lowest energy that is counted, as in the 2s bands of N, O and F, is left out, so its count can be short.", "Energies are from the valence-band top, and states are counted down to −12 eV, or −17 for Cs 5p. A shell may have gaps between its marks, so its centre is a mean and needn't be a level. Weight in a distant band can pull a mark far out, and the centre too.", "The shares of the highest filled and the lowest empty state are means over any states that are degenerate with them. Those within 0.3 eV can differ, since a flatter band nearby can outweigh that state.", "The empty d shell of Cs isn't projected on, so the other atoms' shares take in part of that weight.", "These states are calculated without spin–orbit coupling, which would split Cs 5p.", "The remaining notes are on the crystal's structure and ground state.", "The gap in r²SCAN is typically 20 to 30% too narrow, by our tests."], "caution": "Some of these results are doubtful; see the notes after them.", "values": {"filled_shells": {"Cs 5p": {"electrons_per_atom": 5.9, "centre_eV": -7.62, "lower_mark_eV": -8.7, "upper_mark_eV": -6.5}, "Al 3p": {"electrons_per_atom": 0.8, "centre_eV": -2.34, "lower_mark_eV": -5.8, "upper_mark_eV": -1.6}, "O 2p": {"electrons_per_atom": 5.4, "centre_eV": -1.24, "lower_mark_eV": -2.7, "upper_mark_eV": -0.3}}, "shares_within_0.3_eV_of_the_valence_band_top_percent": {"O 2p": 96, "the rest": 4}, "shares_within_0.3_eV_of_the_conduction_band_bottom_percent": {"Al 3p": 9, "O 2p": 2, "the rest": 89}, "shares_of_the_highest_filled_state_percent": {"O 2p": 98, "the rest": 2}, "shares_of_the_lowest_empty_state_percent": {"Al 3p": 17, "O 2p": 2, "the rest": 81}}, "structure": {"cell": {"a": 4.978, "b": 9.873, "c": 11.87}, "sites": [["Cs", "8j", 0.2388, 0.1275, 0], ["Li", "4a", 0, 0, 0.25], ["Li", "8g", 0, 0.2399, 0.25], ["Al", "4b", 0.5, 0, 0.25], ["O", "16k", 0.2231, 0.3868, 0.1786]], "relaxed_in": "r²SCAN", "starting_structure": "a guess, made by putting other elements into another crystal's structure, and relaxing or resizing it with learned potentials"}, "ground_state": {"method": "r²SCAN", "program": "our DFT code", "energy_above_hull_meV_per_atom": 0, "magnetic_order": "none"}, "notes_on_the_results": {"notes": ["The highest energy at which Cs 5p holds most of the states is −6.25 eV, and the next band begins 2.65 eV above that.", "The rest of the states lies in shells that aren't named, such as most elements' outer s, or in no orbital, as between the atoms. At the conduction-band bottom it is so large that the named shells are a poor description. Most metals' empty p shells aren't projected on, so their neighbours' counts and shares take in part of that weight."]}, "run_times": {"this_property": ["Our DFT code, r²SCAN single point with density of states (20 atoms, 6×6×6 k-mesh, 13×13×13 k-mesh for the density of states): 82 s on 16 vCPUs (Intel Xeon)."]}}